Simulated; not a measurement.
{"series": "Adsorption of BuPO3H2 on bare oxides", "what_changes": "the oxide", "about": "These values are gathered from the members' own records, and the series may have further members that aren't given here. A pair of members is compared in the methods that have both. The methods disagree on it if two put it in opposite orders, each by more than any stated margin, and it's otherwise too close to tell if one is within that margin. Signs are counted likewise. A percentage is null where the mean size is within the margin. Agreement between methods doesn't show that they're right.", "quantities": [{"quantity": "adsorption energy, in eV", "methods_and_checks": ["Plane-wave PAW DFT, with one adsorbate in a periodic slab's cell. A learned potential proposed the poses, r²SCAN+rVV10 relaxed the best, and the other functionals took its lowest structure, which they relaxed again on metals and left as it was elsewhere, so another form may be lower in them. Each value is for the lowest structure found in which the adsorbate stays whole, counted from the clean slab and the free adsorbate, and is negative for binding. A member that reacted in every start, or in effect in its lowest structure, is missing. Reactions weren't searched for and no barrier was calculated, so a member with no remark on a lower product may be only metastable too. Members can also differ in their cell, as each one's coverage shows, and unlike surfaces in their slab's thickness and in how fully they're ended."], "members": [{"member": "bare Cu₂O(111)", "note": "0.8 per nm²; O bonded to the surface's Cu at 1.82 Å, hydrogen-bonded; counted from another form of the clean slab, 0.12 eV below its first in r²SCAN+rVV10; its class is unchecked against measurements", "r²SCAN+rVV10": -2.49, "rev-vdW-DF2": -2.19, "RPBE-D3": -2.4, "HSE06-D3": -2.78, "ωB97M-V": -2.77}, {"member": "bare α-MoO₃(010)", "note": "0.8 per nm²; O bonded to the surface's Mo at 2.22 Å, hydrogen-bonded; its class is unchecked against measurements", "r²SCAN+rVV10": -1.02, "rev-vdW-DF2": -0.78, "RPBE-D3": -0.48, "HSE06-D3": -0.84, "ωB97M-V": -0.85}, {"member": "bare monoclinic WO₃(001)", "note": "0.9 per nm²; O bonded to the surface's W at 2.12 Å, hydrogen-bonded; its class is unchecked against measurements", "r²SCAN+rVV10": -2.48, "rev-vdW-DF2": -2.12, "RPBE-D3": -1.83, "HSE06-D3": -2.37, "ωB97M-V": -2.46}], "agreement": {"margin": 0.05, "all methods": {"on_each_member's_sign": {"agree": 3, "disagree": 0}, "on_each_pair's_order": {"agree": 2, "disagree": 0, "too_close_to_tell": 1}}, "rev-vdW-DF2 against r²SCAN+rVV10": {"on_each_member's_sign": {"agree": 3, "disagree": 0}, "on_each_pair's_order": {"agree": 2, "disagree": 0, "too_close_to_tell": 1}, "mean_difference": 0.3, "mean_absolute_difference_as_percent_of_the_mean_size": 15.0, "mean_absolute_difference_in_changes_between_members_as_percent_of_their_mean_size": 8.2}, "RPBE-D3 against r²SCAN+rVV10": {"on_each_member's_sign": {"agree": 3, "disagree": 0}, "on_each_pair's_order": {"agree": 2, "disagree": 0, "too_close_to_tell": 1}, "mean_difference": 0.427, "mean_absolute_difference_as_percent_of_the_mean_size": 21.4, "mean_absolute_difference_in_changes_between_members_as_percent_of_their_mean_size": 38.1}, "HSE06-D3 against r²SCAN+rVV10": {"on_each_member's_sign": {"agree": 3, "disagree": 0}, "on_each_pair's_order": {"agree": 2, "disagree": 0, "too_close_to_tell": 1}, "mean_difference": 0.0, "mean_absolute_difference_as_percent_of_the_mean_size": 9.7, "mean_absolute_difference_in_changes_between_members_as_percent_of_their_mean_size": 32.0}, "ωB97M-V against r²SCAN+rVV10": {"on_each_member's_sign": {"agree": 3, "disagree": 0}, "on_each_pair's_order": {"agree": 2, "disagree": 0, "too_close_to_tell": 1}, "mean_difference": -0.03, "mean_absolute_difference_as_percent_of_the_mean_size": 7.8, "mean_absolute_difference_in_changes_between_members_as_percent_of_their_mean_size": 30.6}}}]}